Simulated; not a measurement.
{"series": "Adsorption of OHx on α-quartz SiO₂(0001) with 9.7 F per nm²", "what_changes": "the number of H", "about": "These values are gathered from the members' own records, and the series may have further members that aren't given here. A pair of members is compared in the methods that have both. The methods disagree on it if two put it in opposite orders, each by more than any stated margin, and it's otherwise too close to tell if one is within that margin. Signs are counted likewise. A percentage is null where the mean size is within the margin. Agreement between methods doesn't show that they're right.", "quantities": [{"quantity": "adsorption energy, in eV", "methods_and_checks": ["Plane-wave PAW DFT, with one adsorbate in a periodic slab's cell. A learned potential proposed the poses, r²SCAN+rVV10 relaxed the best, and the other functionals took its lowest structure, which they relaxed again on metals and left as it was elsewhere, so another form may be lower in them. Each value is for the lowest structure found in which the adsorbate stays whole, counted from the clean slab and the free adsorbate, and is negative for binding. A member that reacted in every start, or in effect in its lowest structure, is missing. Reactions weren't searched for and no barrier was calculated, so a member with no remark on a lower product may be only metastable too. Members can also differ in their cell, as each one's coverage shows, and unlike surfaces in their slab's thickness and in how fully they're ended."], "members": [{"member": "O", "note": "0.7 per nm²; O bonded to the surface's Si at 1.65 Å, with 1 Si–O bond of the slab opened, reaching below the outermost atoms; its class is unchecked against measurements", "r²SCAN+rVV10": -1.02, "rev-vdW-DF2": -1.43, "RPBE-D3": -1.08, "HSE06-D3": -0.81, "ωB97M-V": -0.91}, {"member": "OH", "note": "0.7 per nm²; hydrogen-bonded; its class is unchecked against measurements", "r²SCAN+rVV10": -0.29, "rev-vdW-DF2": -0.22, "RPBE-D3": -0.15, "HSE06-D3": -0.19, "ωB97M-V": -0.23}, {"member": "H2O", "note": "0.7 per nm²; hydrogen-bonded; its class is unchecked against measurements", "r²SCAN+rVV10": -0.36, "rev-vdW-DF2": -0.27, "RPBE-D3": -0.21, "HSE06-D3": -0.28, "ωB97M-V": -0.33}], "agreement": {"margin": 0.05, "all methods": {"on_each_member's_sign": {"agree": 3, "disagree": 0}, "on_each_pair's_order": {"agree": 2, "disagree": 0, "too_close_to_tell": 1}}, "rev-vdW-DF2 against r²SCAN+rVV10": {"on_each_member's_sign": {"agree": 3, "disagree": 0}, "on_each_pair's_order": {"agree": 2, "disagree": 0, "too_close_to_tell": 1}, "mean_difference": -0.0833, "mean_absolute_difference_as_percent_of_the_mean_size": 34.1, "mean_absolute_difference_in_changes_between_members_as_percent_of_their_mean_size": 68.5}, "RPBE-D3 against r²SCAN+rVV10": {"on_each_member's_sign": {"agree": 3, "disagree": 0}, "on_each_pair's_order": {"agree": 3, "disagree": 0}, "mean_difference": 0.0767, "mean_absolute_difference_as_percent_of_the_mean_size": 21.0, "mean_absolute_difference_in_changes_between_members_as_percent_of_their_mean_size": 28.8}, "HSE06-D3 against r²SCAN+rVV10": {"on_each_member's_sign": {"agree": 3, "disagree": 0}, "on_each_pair's_order": {"agree": 3, "disagree": 0}, "mean_difference": 0.13, "mean_absolute_difference_as_percent_of_the_mean_size": 23.4, "mean_absolute_difference_in_changes_between_members_as_percent_of_their_mean_size": 17.8}, "ωB97M-V against r²SCAN+rVV10": {"on_each_member's_sign": {"agree": 3, "disagree": 0}, "on_each_pair's_order": {"agree": 3, "disagree": 0}, "mean_difference": 0.0667, "mean_absolute_difference_as_percent_of_the_mean_size": 12.0, "mean_absolute_difference_in_changes_between_members_as_percent_of_their_mean_size": 11.0}}}]}